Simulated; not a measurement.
{"material": "Fm-3m Rh₂P(100) on Fm-3m LaN(100)", "family": "metals on semiconductors and insulators", "design": {"substrate": "LaN", "film": "Rh2P", "fit": 1}, "method": "One abrupt interface between two stoichiometric slabs in vacuum, at 0 K, with the film strained to the substrate. Indices are on the axes of each space group's standard setting. Each crystal was relaxed beforehand in r²SCAN+rVV10 in VASP. The learned potential PET-MAD ranked its faces and endings, and with D3 chose the arrangement, and but for magnetic metals and some other magnets set the film's thinning and inner displacements and each slab's far face, which DFT holds as they are. r²SCAN+rVV10 in our DFT code (PAW, 480 eV, dipole correction) relaxed up to 6 Å on each side of the interface, and the same atoms of each slab alone, for up to three pairs of endings. The values are those of the pair with the highest work of separation less the cost of its two cuts, which is the potential's less what the bare slabs gain in DFT. Band edges are those of the unstrained bulk crystals in HSE06, plus any spin–orbit shift from r²SCAN in VASP, lined up by the atoms' potentials in each slab's middle, and followed to the interface along any field there.", "check_against_measurements": {"summary": "The barriers were compared with published measurements on 249 pairs, whatever face was measured and with a pair's two barriers related by its measured gap, and were 0.45 eV off for electrons and 0.53 for holes (root mean square), with the largest misses on wide gaps. Their differences between two substrates under one metal beat predicting none, though for electrons only narrowly without the gaps of over 5 eV, but those between two metals on one substrate didn't: they were 0.44 eV off against 0.38, though 70% of those measured at 0.2 eV or more had the right sign. The works were compared with those of 62 pairs, mostly from liquid drops on ceramics or glass and then raised by 28% (the median by which the solid metals' calculated surface energies exceed their liquids' measured surface tensions), and were 0.76 J/m² too high on average, most of all on nitrides, SiC and diamond, and their differences were worse than predicting none (1.04 against 0.54 J/m²). The dipole is unchecked. Where two metals' barriers were calculated to differ by 0.65 eV or more, the measured difference was typically a third of that, so a ranking of metals is the calculation's, and may not hold in real contacts. The 25 electron barriers that were calculated at 0.6 eV or less, with 1.5 eV or more for holes, were 0.5 eV too low on average. About a fifth of the library was added after this comparison: most of its magnets, ordered alloys and semimetals, every crystal of over 24 atoms, and those with Pr, Nd or a noble gas. Eleven electron barriers with those metals, seven of them Cr's, were then 0.77 eV off, or 0.43 without Cr on BN, which was 2.2 eV too low. Three more were stopped unfinished.", "properties": {"electron barrier": {"bar": "missed, with an error in a change of substrate of 0.63 eV, against a bar of 0.40 and 1.31 for predicting no change", "least_change_taken_as_resolved": "0.65 eV"}, "hole barrier": {"bar": "missed, with an error in a change of substrate of 0.80 eV, against a bar of 0.40 and 1.71 for predicting no change", "least_change_taken_as_resolved": "0.8 eV"}}, "failed": {"a barrier's change between two metals on one substrate": "an error of 0.44 eV, against a bar of 0.40 and 0.38 for predicting no change", "work of separation": "an error in a change of 1.04 J/m², against a bar of 0.45 and 0.54 for predicting no change"}}, "known_limit": "Against measurements of liquid metals on crystals with a gap, this method's works of separation did worse than predicting no change. They are those of ideal, clean faces, and can be many times the measured ones, above all on diamond, SiC and nitrides. Our DFT code often warns that a k-mesh, which is shifted off Γ, lacks the crystal's symmetry. For 107 bulk crystals with that warning, the HSE06 gaps were within 0.1 eV of VASP's. Its effect on the slabs is untested.", "warnings": ["Nothing tests how far the two crystals would react in time, or whether this interface could be grown. Other faces, endings or oxygen contents can give very different values."], "caution": "Some of these results are doubtful; see the notes after them.", "substrate": {"formula": "LaN", "space_group": "Fm-3m", "lattice_lengths_A": [5.29, 5.29, 5.29], "face": "(100)", "cells_in_the_ending": 1, "outer_planes_before_relaxing": "LaN, LaN at 2.6 Å", "on_the_relaxed_bare_face": "each element's outermost atom lies at a depth of 0.0 Å for La and 0.2 Å for N", "hse06_gap_eV": 0.64, "r2scan_rvv10_gap_without_spin_orbit_coupling_eV": 0.13, "spin_orbit_coupling_included": true, "bare_ionisation_energy_eV": 3.47, "bare_electron_affinity_eV": 2.83}, "film": {"formula": "Rh2P", "space_group": "Fm-3m", "lattice_lengths_A": [5.498, 5.498, 5.498], "face": "(100)", "cells_in_the_ending": 1, "outer_planes_before_relaxing": "P, Rh₂ at 1.4 Å, P at 2.7 Å", "on_the_relaxed_bare_face": "each element's outermost atom lies at a depth of 0.0 Å for P and 1.3 Å for Rh", "note": "The lattice lengths are the unstrained crystal's, and the bare levels the strained film's.", "bare_work_function_eV": 4.9}, "fit": "1 cell of Rh₂P(100) on 1 of LaN(100), with [01-1] along [011], in 14.0 Å² and 33 atoms; the film is strained by −3.8% and −3.8% in the plane and +1.8% along its normal", "values": {"electron_barrier_eV": -0.6, "hole_barrier_eV": 1.24, "work_of_separation_J_per_m2": 3.39, "shortest_distance_across_A": 1.68, "interface_dipole_eV": 2.67}, "standard_errors": {"electron_barrier_eV": 0.6, "hole_barrier_eV": 0.6, "interface_dipole_eV": 0.6}, "definitions": {"electron_barrier_eV": "The substrate's conduction edge less the Fermi level.", "hole_barrier_eV": "The Fermi level less the substrate's valence edge.", "work_of_separation_J_per_m2": "The energy to part the interface into two relaxed slabs, with the film still strained.", "shortest_distance_across_A": "The shortest distance between an atom of the substrate and one of the film.", "interface_dipole_eV": "How far joining raises the film's levels against the substrate's, from where a common vacuum level puts them.", "standard_errors": "Rough allowances for tied endings, a field in a slab, charge in r²SCAN's bands or a semimetal's gap on the k-mesh. They aren't statistical, and leave out the method's own error."}, "search": ["the learned potential PET-MAD, with D3's dispersion, relaxed 32 placings of 2 pairs of endings, and has a work of separation of 3.27 J/m² for this one", "LaN ends, before relaxing and in one cell of its face, in LaN, LaN at 2.6 Å", "Rh₂P ends, before relaxing and in one cell of its face, in P, Rh₂ at 1.4 Å, P at 2.7 Å"], "other_endings": ["in the same DFT with Rh₂P ending in Rh₂, P at 1.4 Å, Rh₂ at 2.7 Å, which ranks 1.05 J/m² behind: electron barrier −0.01 eV, hole barrier 0.65 eV, dipole +2.04 eV and work of separation 2.32 J/m², with a bare work function of 4.86 eV for Rh₂P and Rh–N nearest across (its joined cell's furthest atom, of Rh, moved 0.59 Å; less sure, for charge in r²SCAN's own bands and a negative barrier)"], "bonding": "shortest distance across 1.68 Å (P–N, the film's atom first); contacts within 1.17 times their covalent radii and 0.7 Å of both atoms' shortest: P–N 7.1 per nm² at 1.68 Å, Rh–La 28.6 per nm² at 3.40 Å", "structure": {"cell_A": [[3.741, 0.0, 0.0], [0.0, 3.741, 0.0], [0.0, 0.0, 48.0]], "symbols": "La N La N La N La N La N La N La N La N La N Rh Rh P Rh Rh P Rh Rh P Rh Rh P Rh Rh P", "substrate_atoms": 18, "positions_from_the_learned_potential_A": [[0.0, 0.0, 6.59], [1.86, 1.86, 6.69], [1.87, 1.87, 9.12], [3.74, 0.0, 9.04], [0.0, 0.0, 11.71], [1.87, 1.87, 11.71], [1.87, 1.87, 14.36], [0.0, 0.0, 14.36], [0.0, 0.0, 17.0], [1.87, 1.87, 17.0], [1.87, 1.87, 19.65], [0.0, -0.0, 19.65], [0.0, 0.0, 22.29], [1.87, 1.87, 22.29], [1.87, 1.87, 24.81], [0.01, 3.73, 24.96], [0.0, 3.73, 27.49], [1.87, 1.86, 27.36], [0.0, 1.87, 41.41], [1.87, 3.74, 41.41], [1.87, 1.87, 40.11], [1.87, 3.73, 38.7], [0.0, 1.86, 38.7], [0.0, 3.73, 37.32], [1.87, 3.73, 35.94], [0.0, 1.86, 35.94], [1.87, 1.86, 34.54], [1.87, 3.73, 33.15], [0.0, 1.86, 33.15], [0.0, 3.73, 31.78], [1.87, 3.73, 30.32], [0.0, 1.86, 30.32], [1.87, 1.86, 29.04]], "relaxed_positions_A": [[0.0, 0.0, 6.59], [1.86, 1.86, 6.69], [1.87, 1.87, 9.12], [3.74, 0.0, 9.04], [0.0, 0.0, 11.71], [1.87, 1.87, 11.71], [1.87, 1.87, 14.36], [0.0, 0.0, 14.36], [0.0, 0.0, 17.0], [1.87, 1.87, 17.0], [1.87, 1.87, 19.65], [0.0, 0.0, 19.65], [0.0, 0.0, 22.29], [1.87, 1.87, 22.29], [1.87, 1.87, 24.89], [0.0, 3.73, 25.02], [0.0, 3.74, 27.54], [1.87, 1.87, 27.44], [0.0, 1.87, 41.49], [1.87, 3.74, 41.49], [1.87, 1.87, 40.19], [1.87, 3.74, 38.78], [0.0, 1.87, 38.78], [0.0, 3.74, 37.4], [1.87, 3.74, 36.02], [0.0, 1.87, 36.02], [1.87, 1.87, 34.62], [1.87, 3.74, 33.23], [0.0, 1.87, 33.23], [0.0, 3.74, 31.86], [1.87, 3.74, 30.39], [0.0, 1.87, 30.39], [1.87, 1.87, 29.12]], "largest_force_eV_per_A": 0.016}, "notes_on_the_results": {"warnings": ["The Fermi level has reached r²SCAN's own conduction band, whose carriers hold it back, so the barriers are less sure. The edges are read just behind the relaxed atoms.", "A negative barrier's size isn't reliable, since the edges were corrected after the charge had settled, and the k-mesh misses the band's extremum. It means that there is little or no barrier, and that the other is about the gap."]}, "run_times": ["structure search with the learned potential PET-MAD and D3 (33 atoms): 189 s on 16 vCPUs (AMD EPYC).", "r²SCAN+rVV10 potentials and edges of a bulk crystal in our DFT code (2 atoms): 3 s on 16 vCPUs (AMD EPYC).", "HSE06 band edges of a bulk crystal in our DFT code (2 atoms): 4 s on 16 vCPUs (AMD EPYC).", "r²SCAN+rVV10 relaxation of a slab in our DFT code, 5 runs (15 to 33 atoms): 19 to 195 s each on 16 vCPUs (AMD EPYC, Intel Xeon).", "r²SCAN+rVV10 single point of a slab in our DFT code, 5 runs (15 to 33 atoms): 19 to 191 s each on 16 vCPUs (AMD EPYC, Intel Xeon)."]}